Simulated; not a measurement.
{"material": "Fd-3m Ge(110) on Pnma GdScO₃(001)", "family": "junctions of semiconductors and insulators", "design": {"substrate": "GdScO3", "film": "Ge", "fit": 1}, "method": "One abrupt interface between two stoichiometric slabs in vacuum, at 0 K, with the film strained to the substrate. Indices are on the axes of each space group's standard setting. Each crystal was relaxed beforehand in r²SCAN+rVV10 in VASP. The learned potential PET-MAD ranked its faces and endings, and with D3 chose the arrangement, and but for magnetic metals and some other magnets set the film's thinning and inner displacements and each slab's far face, which DFT holds as they are. r²SCAN+rVV10 in our DFT code (PAW, 480 eV, dipole correction) relaxed up to 6 Å on each side of the interface, and the same atoms of each slab alone, for up to three pairs of endings. The values are those of the pair with the highest work of separation less the cost of its two cuts, which is the potential's less what the bare slabs gain in DFT. That pair's bare substrate is then looked up in a table, made once beforehand, of the slabs that this library's calculations relaxed for the same cut of that face. The lowest in the same cell and on the same k-mesh is taken, unless one on another mesh, or in a smaller cell that tiles this one, is clearly lower. Any with more paired anions is passed over. The table's slab is run as it stands, in this cell and on this k-mesh, and here it's 0.08 J/m² lower than the search's own. So the work of separation, the substrate's bare levels and the dipole are that slab's. The bare film is the search's own, and may not be its lowest. The field that carries the joined cell's band edges to the interface is still fitted with the search's own slab. Band edges are those of the unstrained bulk crystals in HSE06, plus any spin–orbit shift, lined up by the atoms' potentials in each slab's middle, and followed to the interface along any field there. The spin–orbit shifts of GdScO₃ and Ge are from r²SCAN in VASP. A bare slab's levels follow its field only until a band edge reaches the Fermi level, but the dipole follows it all the way, as the joined cell's levels do.", "check_against_measurements": {"summary": "The valence offsets were compared with published measurements on 103 pairs, whatever face was measured, and the conduction offsets on 40, many of them derived from measured gaps. They were 0.91 and 0.93 eV off (root mean square). Half of the valence offsets were within 0.38 eV, but 19 missed by over 1 eV, and the worst by 3.9 eV. Sorted afterwards, those with a face that is said to be made neutral by a partly filled plane, or with a warning of a field, did no better than predicting no change, and those with a gap of over 6 eV were about 1.2 eV off. The work and the dipole are unchecked. About a fifth of the library was added after this comparison: most of its magnets, ordered alloys and semimetals, every crystal of over 24 atoms, and those with Pr, Nd or a noble gas.", "properties": {"valence offset": {"bar": "missed, with a mean error in a change of 0.92 eV, against a bar of 0.35 and 1.76 for predicting no change", "least_change_taken_as_resolved": "0.95 eV"}, "conduction offset": {"bar": "missed, with a mean error in a change of 0.70 eV, against a bar of 0.35 and 1.42 for predicting no change", "least_change_taken_as_resolved": "0.95 eV"}}}, "known_limit": "Where our DFT code holds a lanthanide's 4f shell in the core, it uses pslibrary's PAW files with an added f projector. That projector was set by agreement with VASP, so a repeat in VASP isn't wholly independent. Our DFT code often warns that a k-mesh, which is shifted off Γ, lacks the crystal's symmetry. For 107 bulk crystals with that warning, the HSE06 gaps were within 0.1 eV of VASP's. Its effect on the slabs is untested.", "warnings": ["The 4f electrons of Gd are held in the core, as for a trivalent atom, by pslibrary's PAW files with an added f projector that was set by agreement with VASP.", "Nothing tests how far the two crystals would react in time, or whether this interface could be grown. Other faces, endings or oxygen contents can give very different values."], "caution": "Some of these results are doubtful; see the notes after them.", "substrate": {"formula": "GdScO3", "space_group": "Pnma", "lattice_lengths_A": [5.74, 7.91, 5.451], "face": "(001)", "cells_in_the_ending": 1, "outer_planes_before_relaxing": "O₂, O at 0.4 Å, Gd₂Sc₂ at 1.0 Å, O at 1.7 Å", "on_the_relaxed_bare_face": "each element's outermost atom lies at a depth of 0.0 Å for O, 0.5 Å for Gd and 0.8 Å for Sc", "hse06_gap_eV": 6.28, "r2scan_rvv10_gap_without_spin_orbit_coupling_eV": 5.03, "spin_orbit_coupling_included": true, "bare_ionisation_energy_eV": 6.42, "bare_electron_affinity_eV": 0.15}, "film": {"formula": "Ge", "space_group": "Fd-3m", "lattice_lengths_A": [5.658, 5.658, 5.658], "face": "(110)", "cells_in_the_ending": 1, "outer_planes_before_relaxing": "Ge₂, Ge₂ at 2.0 Å", "note": "The lattice lengths are the unstrained crystal's, and the bare levels the strained film's.", "hse06_gap_eV": 0.67, "r2scan_rvv10_gap_without_spin_orbit_coupling_eV": 0.44, "spin_orbit_coupling_included": true, "bare_ionisation_energy_eV": 4.76, "bare_electron_affinity_eV": 4.09}, "fit": "2 cells of Ge(110) on 1 of GdScO₃(001), with [001] along [100], in 45.4 Å² and 118 atoms; the film is strained by +1.5% and −1.1% in the plane and −0.2% along its normal", "values": {"valence_offset_eV": 3.36, "conduction_offset_eV": -2.25, "work_of_separation_J_per_m2": 1.47, "shortest_distance_across_A": 1.93, "interface_dipole_eV": 1.64, "alignment": "straddling (type I), with the lower conduction edge in Ge and the higher valence edge in Ge"}, "standard_errors": {}, "definitions": {"valence_offset_eV": "The film's valence edge less the substrate's.", "conduction_offset_eV": "The film's conduction edge less the substrate's.", "work_of_separation_J_per_m2": "The energy to part the interface into two relaxed slabs, with the film still strained.", "shortest_distance_across_A": "The shortest distance between an atom of the substrate and one of the film.", "interface_dipole_eV": "How far joining raises the film's levels against the substrate's, from where a common vacuum level puts them."}, "search": ["the learned potential PET-MAD, with D3's dispersion, relaxed 32 placings, and has a work of separation of 1.58 J/m² for this one, against its own bare slabs", "GdScO₃ ends, before relaxing and in one cell of its face, in O₂, O at 0.4 Å, Gd₂Sc₂ at 1.0 Å, O at 1.7 Å", "Ge ends, before relaxing and in one cell of its face, in Ge₂, Ge₂ at 2.0 Å", "the far face of Ge, away from the interface, is capped with hydrogen, which the count of atoms includes", "the potential has no spin, and was given Y in place of Gd"], "other_endings": [], "bonding": "shortest distance across 1.93 Å (Ge–O, the film's atom first); contacts within 1.17 times their covalent radii and 0.7 Å of both atoms' shortest: Ge–O 4.4 per nm² at 1.93 Å, Ge–Gd 4.4 per nm² at 3.13–3.16 Å, Ge–Sc 4.4 per nm² at 3.32–3.33 Å", "structure": {"cell_A": [[5.74, 0.0, 0.0], [0.0, 7.91, 0.0], [0.0, 0.0, 56.0]], "symbols": "O O O Gd Sc Sc Gd O O O O O O Gd Sc Sc Gd O O O O O O Gd Sc Sc Gd O O O O O O Gd Sc Sc Gd O O O O O O Gd Sc Sc Gd O O O O O O Gd Sc Sc Gd O O O O O O Gd Sc Sc Gd O O O Ge Ge Ge Ge Ge Ge Ge Ge Ge Ge Ge Ge Ge Ge Ge Ge Ge Ge Ge Ge Ge Ge H H Ge Ge Ge Ge Ge Ge Ge Ge Ge Ge Ge Ge Ge Ge Ge Ge Ge Ge Ge Ge Ge Ge H H", "substrate_atoms": 70, "positions_from_the_learned_potential_A": [[2.09, 3.77, 7.57], [2.09, 0.19, 7.57], [0.33, 5.93, 7.83], [3.09, 1.98, 8.3], [0.23, 7.87, 8.35], [0.22, 4.0, 8.34], [2.61, 5.93, 8.35], [5.37, 1.98, 8.62], [4.08, 4.5, 9.41], [4.08, 7.36, 9.41], [1.09, 4.39, 10.1], [1.09, 7.46, 10.1], [2.53, 1.98, 10.37], [5.37, 5.93, 10.88], [2.91, 7.89, 11.04], [2.91, 3.97, 11.04], [0.37, 1.98, 11.15], [3.21, 5.93, 11.75], [4.62, 3.38, 12.08], [4.62, 0.58, 12.08], [1.76, 3.44, 12.7], [1.76, 0.51, 12.7], [0.3, 5.93, 13.06], [3.23, 1.98, 13.64], [0.0, 0.0, 13.74], [0.0, 3.95, 13.74], [2.51, 5.93, 13.84], [5.44, 1.98, 14.42], [3.98, 4.47, 14.78], [3.98, 7.4, 14.78], [1.11, 4.47, 15.42], [1.11, 7.4, 15.42], [2.57, 1.98, 15.79], [5.38, 5.93, 16.37], [2.87, 0.0, 16.47], [2.87, 3.95, 16.47], [0.36, 1.98, 16.57], [3.17, 5.93, 17.15], [4.63, 3.44, 17.51], [4.63, 0.51, 17.51], [1.76, 3.44, 18.15], [1.76, 0.51, 18.15], [0.3, 5.93, 18.51], [3.23, 1.98, 19.09], [0.0, 0.0, 19.19], [0.0, 3.95, 19.19], [2.51, 5.93, 19.29], [5.44, 1.98, 19.87], [3.98, 4.47, 20.23], [3.98, 7.4, 20.23], [1.2, 4.49, 20.84], [1.21, 7.36, 20.83], [2.56, 1.98, 21.3], [5.4, 5.93, 21.76], [2.9, 7.9, 21.91], [2.9, 3.96, 21.92], [0.33, 1.99, 21.97], [3.19, 5.93, 22.64], [4.88, 3.77, 22.64], [4.89, 0.19, 22.64], [1.87, 3.49, 23.78], [1.88, 0.44, 23.8], [0.39, 5.93, 23.99], [2.97, 1.98, 25.0], [5.67, 0.02, 24.45], [5.67, 3.94, 24.45], [2.6, 5.95, 24.7], [5.11, 1.98, 24.52], [3.9, 4.23, 25.67], [3.9, 7.65, 25.68], [0.42, 5.94, 47.18], [4.76, 3.97, 47.17], [3.31, 3.96, 45.22], [1.87, 5.94, 45.22], [0.44, 5.94, 43.22], [4.74, 3.96, 43.22], [3.31, 3.96, 41.23], [1.87, 5.94, 41.23], [0.44, 5.94, 39.23], [4.74, 3.96, 39.23], [3.31, 3.96, 37.23], [1.87, 5.94, 37.23], [0.44, 5.94, 35.23], [4.74, 3.96, 35.23], [3.31, 3.96, 33.24], [1.87, 5.94, 33.24], [0.43, 5.94, 31.25], [4.74, 3.95, 31.23], [3.28, 3.96, 29.26], [1.85, 5.94, 29.27], [0.68, 5.94, 27.15], [4.83, 4.05, 27.33], [1.31, 5.94, 48.43], [3.87, 3.96, 48.43], [0.42, 1.99, 47.18], [4.76, 0.01, 47.17], [3.31, 0.01, 45.22], [1.87, 1.98, 45.22], [0.44, 1.98, 43.22], [4.74, 0.01, 43.22], [3.31, 0.0, 41.23], [1.87, 1.98, 41.23], [0.44, 1.98, 39.23], [4.74, 0.0, 39.23], [3.31, 0.0, 37.23], [1.87, 1.98, 37.23], [0.44, 1.98, 35.23], [4.74, 0.0, 35.23], [3.31, 0.0, 33.24], [1.87, 1.98, 33.24], [0.45, 1.98, 31.23], [4.73, 0.02, 31.23], [3.28, 0.01, 29.26], [1.81, 1.98, 29.18], [0.56, 1.99, 27.05], [4.83, 7.83, 27.34], [1.31, 1.99, 48.43], [3.87, 0.01, 48.43]], "relaxed_positions_A": [[2.09, 3.77, 7.57], [2.09, 0.19, 7.57], [0.33, 5.93, 7.83], [3.09, 1.98, 8.3], [0.23, 7.87, 8.35], [0.22, 4.0, 8.34], [2.61, 5.93, 8.35], [5.37, 1.98, 8.62], [4.08, 4.5, 9.41], [4.08, 7.36, 9.41], [1.09, 4.39, 10.1], [1.09, 7.46, 10.1], [2.53, 1.98, 10.37], [5.37, 5.93, 10.88], [2.91, 7.89, 11.04], [2.91, 3.97, 11.04], [0.37, 1.98, 11.15], [3.21, 5.93, 11.75], [4.62, 3.38, 12.08], [4.62, 0.58, 12.08], [1.76, 3.44, 12.7], [1.76, 0.51, 12.7], [0.3, 5.93, 13.06], [3.23, 1.98, 13.64], [0.0, 0.0, 13.74], [0.0, 3.95, 13.74], [2.51, 5.93, 13.84], [5.44, 1.98, 14.42], [3.98, 4.47, 14.78], [3.98, 7.4, 14.78], [1.11, 4.47, 15.42], [1.11, 7.4, 15.42], [2.57, 1.98, 15.79], [5.38, 5.93, 16.37], [2.87, 0.0, 16.47], [2.87, 3.95, 16.47], [0.36, 1.98, 16.57], [3.17, 5.93, 17.15], [4.63, 3.44, 17.51], [4.63, 0.51, 17.51], [1.76, 3.44, 18.15], [1.76, 0.51, 18.15], [0.3, 5.93, 18.51], [3.23, 1.98, 19.09], [0.0, 0.0, 19.19], [0.0, 3.95, 19.19], [2.51, 5.93, 19.29], [5.44, 1.98, 19.87], [3.98, 4.47, 20.23], [3.98, 7.4, 20.23], [1.2, 4.47, 20.83], [1.2, 7.4, 20.83], [2.59, 1.98, 21.33], [5.39, 5.93, 21.77], [2.89, 7.9, 21.93], [2.89, 3.96, 21.93], [0.33, 1.98, 22.03], [3.13, 5.93, 22.61], [4.85, 3.79, 22.68], [4.85, 0.16, 22.68], [1.86, 3.52, 23.79], [1.86, 0.44, 23.79], [0.35, 5.93, 24.01], [2.99, 1.98, 25.03], [5.67, 0.01, 24.48], [5.67, 3.95, 24.48], [2.62, 5.94, 24.73], [5.16, 1.98, 24.49], [3.9, 4.2, 25.7], [3.9, 7.67, 25.7], [0.41, 5.94, 47.2], [4.75, 3.97, 47.2], [3.3, 3.96, 45.24], [1.86, 5.94, 45.24], [0.43, 5.94, 43.25], [4.73, 3.96, 43.24], [3.3, 3.96, 41.25], [1.86, 5.94, 41.25], [0.43, 5.94, 39.25], [4.73, 3.96, 39.25], [3.3, 3.96, 37.26], [1.86, 5.94, 37.26], [0.43, 5.94, 35.26], [4.73, 3.96, 35.26], [3.3, 3.96, 33.26], [1.86, 5.94, 33.26], [0.43, 5.94, 31.27], [4.73, 3.95, 31.26], [3.27, 3.94, 29.28], [1.86, 5.94, 29.29], [0.66, 5.94, 27.17], [4.84, 4.03, 27.37], [1.3, 5.94, 48.46], [3.87, 3.97, 48.46], [0.41, 1.99, 47.2], [4.75, 0.01, 47.2], [3.3, 0.01, 45.24], [1.86, 1.99, 45.24], [0.43, 1.98, 43.25], [4.73, 0.01, 43.24], [3.3, 0.0, 41.25], [1.86, 1.98, 41.25], [0.43, 1.98, 39.25], [4.73, 0.0, 39.25], [3.3, 0.0, 37.26], [1.86, 1.98, 37.26], [0.43, 1.98, 35.26], [4.73, 0.0, 35.26], [3.3, 0.0, 33.26], [1.86, 1.98, 33.26], [0.44, 1.98, 31.27], [4.73, 0.01, 31.26], [3.27, 0.02, 29.28], [1.79, 1.98, 29.24], [0.58, 1.98, 27.08], [4.84, 7.84, 27.37], [1.3, 1.99, 48.46], [3.87, 0.01, 48.46]], "largest_force_eV_per_A": 0.017}, "notes_on_the_results": {"warnings": ["Alone, the slab of Ge has states deep in its gap, as a face that isn't fully reconstructed does. Its bare levels, the dipole and the work may therefore be far from a real surface's, and so may the line-up where the crystals hardly bond.", "The method joins the film to the table's slab again only where under 0.5 J/m² of work is left, so this joined cell is the search's own, and may not be the lowest. A lower one would have a higher work, and could have another line-up and dipole.", "The comparison with measurements had each search's own bare slabs and joined cell, so it doesn't test a work that is found this way."]}, "run_times": ["structure search with the learned potential PET-MAD and D3 (118 atoms): 165 s on 16 vCPUs (AMD EPYC).", "r²SCAN+rVV10 potentials and edges of a bulk crystal in our DFT code (20 atoms): 10 s on 16 vCPUs (AMD EPYC).", "HSE06 band edges of a bulk crystal in our DFT code (20 atoms): 62 s on 60 vCPUs (AMD EPYC).", "r²SCAN+rVV10 potentials and edges of a bulk crystal in our DFT code (2 atoms): 3 s on 16 vCPUs (AMD EPYC).", "HSE06 band edges of a bulk crystal in our DFT code (2 atoms): 4 s on 16 vCPUs (AMD EPYC).", "r²SCAN+rVV10 relaxation of a slab in our DFT code, 2 runs (70 to 118 atoms): 203 to 2,960 s each on 16 vCPUs (Intel Xeon).", "r²SCAN+rVV10 single point of a slab in our DFT code, 2 runs (70 to 118 atoms): 178 to 1,258 s each on 16 vCPUs (Intel Xeon).", "r²SCAN+rVV10 relaxation of a slab in our DFT code (48 atoms): 85 s on 16 vCPUs (Intel Xeon).", "r²SCAN+rVV10 single point of a slab in our DFT code (48 atoms): 43 s on 16 vCPUs (Intel Xeon).", "r²SCAN+rVV10 single point of the table's slab in our DFT code (70 atoms): 303 s on 16 vCPUs (AMD EPYC).", "HSE06 band edges of GdScO₃, at listed points and over the zone, in our DFT code (20 atoms): 14 s on 16 vCPUs (AMD EPYC).", "HSE06 band edges of Ge, at listed points and over the zone, in our DFT code (2 atoms): 8 s on 16 vCPUs (AMD EPYC)."]}